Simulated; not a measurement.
{"formula": "Sr2Pt3Al9", "space_group": "Cmcm", "property": "orbital make-up of the electronic states", "method": {"name": "r²SCAN, with Löwdin's projections of the states", "program": "our DFT code", "known_error": "In our tests on 61 crystals, our DFT code and VASP agreed within 0.05 eV on a centre and 1 point on a share nine times in ten, but another choice of orbitals often changes a share by 10 to 60% of itself, and typically moves a centre by 0.1 eV, or by 0.3 for an early metal's d and 0.7 for a metal's p."}, "notes": ["Our DFT code projects the states on free atoms' orbitals, made orthogonal by Löwdin's method, and our own script averages over energy, so counts and shares are approximate.", "A shell's centre is the mean energy of the middle 80% of its filled states, over all its element's atoms, and its marks are the means around their 10% and 90% points. Its count includes its share of the bonds, so a formally empty shell has one too.", "Energies are from the Fermi level, and states are counted down to −12 eV, or −17 for Al 3p. A shell may have gaps between its marks, so its centre is a mean and needn't be a level. Weight in a distant band can pull a mark far out, and the centre too.", "Densities of states are of both spins, and are converged to about 5%, except beside narrow peaks and in dips. Those at the Fermi level are averaged over about 0.1 eV, so beside a steep edge they take in its tail.", "The rest of the states lies in shells that aren't named, such as most elements' outer s, or in no orbital, as between the atoms. Most metals' empty p shells aren't projected on, so their neighbours' counts and shares take in part of that weight.", "The empty d shell of Sr is projected on for the shares, and not for the counts.", "The d shell of Sr is wide enough to take in part of the neighbours' states, so its weight at the Fermi level can be too high.", "These states are calculated without spin–orbit coupling, which would split Pt 5d."], "values": {"filled_shells": {"Pt 5d": {"electrons_per_atom": 9.0, "centre_eV": -4.4, "lower_mark_eV": -5.8, "upper_mark_eV": -2.7}, "Al 3p": {"electrons_per_atom": 2.3, "centre_eV": -3.54, "lower_mark_eV": -7.8, "upper_mark_eV": -0.8}}, "states_at_the_fermi_level_per_eV_per_atom": 0.16, "mean_states_per_eV_per_atom_in_ranges_from_the_fermi_level": {"−1.5 to 0 eV": 0.35, "−0.3 to 0 eV": 0.21, "0 to 0.3 eV": 0.12, "0 to 1.5 eV": 0.15}, "shares_at_the_fermi_level_percent": {"Al 3p": 48, "Sr 4d": 27, "Pt 5d": 9, "the rest": 16}, "states_at_the_fermi_level_per_eV_per_atom_of_its_element": {"Sr 4d": 0.3, "Pt 5d": 0.072, "Al 3p": 0.12}}, "structure": {"cell": {"a": 13.245, "b": 7.725, "c": 9.669}, "sites": [["Sr", "8g", 0.163, 0.1669, 0.25], ["Pt", "4a", 0, 0, 0], ["Pt", "8e", 0.3297, 0, 0], ["Al", "4c", 0, 0.8654, 0.25], ["Al", "8f", 0, 0.3353, 0.0491], ["Al", "8g", 0.1006, 0.5588, 0.25], ["Al", "16h", 0.1655, 0.1693, 0.5729]], "relaxed_in": "r²SCAN", "starting_structure": "a guess, made by putting other elements into another crystal's structure, and relaxing or resizing it with learned potentials"}, "ground_state": {"method": "r²SCAN", "program": "our DFT code", "energy_above_hull_meV_per_atom": 9, "magnetic_order": "none"}, "notes_on_the_results": {"notes": ["Within 1.5 eV of the Fermi level the density of states, per eV and atom and averaged over about 0.1 eV, is highest (0.46) at the upper end of that range. Within 1.5 eV of the Fermi level it is lowest (0.015) at +0.95 eV."]}, "run_times": {"this_property": ["Our DFT code, r²SCAN single point with density of states, 2 runs (28 atoms, 144 k-points, 700-point k-mesh for the density of states): 45 to 47 s each on 16 vCPUs (AMD EPYC).", "Of these, the runs added for the analysis of the shells (methods run: r²SCAN) used 12 vCPU-minutes.", "Of these, the runs added for the analysis of the Fermi level (methods run: r²SCAN) used 13 vCPU-minutes.", "A calculation may also rest on runs that weren't added for it."]}}